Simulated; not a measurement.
{"formula": "Ba(AsF6)F", "space_group": "P-1", "property": "Bader charges", "method": {"name": "r²SCAN, with Bader's analysis of the density", "program": "our DFT code", "known_error": "In our tests on over 100 crystals, our DFT code's and VASP's mean charges of an element differed by 0.01 e in the median, and by about 0.3 e at most, in perchlorates, where our DFT code's match a calculation with all the electrons."}, "notes": ["Sites are numbered by element in the order of the structure's list, and are given only where an element's atoms differ by 0.05 e or more.", "A Bader charge is not an oxidation state: in a salt it's usually smaller, and in an alloy it also counts how the atoms share the space.", "Our own script averages the atoms' charges, and gives any maximum of the density on a bond between two like atoms of a non-metal or metalloid to those atoms.", "The remaining notes are on the crystal's structure and ground state.", "The gap of a halide in r²SCAN is typically 25 to 35% too narrow, by our tests."], "values": {"mean_charges_e": {"Ba": 1.77, "As": 3.27, "F": -0.72}, "charges_of_unlike_sites_e": {"F1": -0.71, "F2": -0.69, "F3": -0.71, "F4": -0.83, "F5": -0.7, "F6": -0.71, "F7": -0.7}, "mean_basin_volumes_Å3": {"Ba": 24.2, "As": 5.0, "F": 13.9}}, "structure": {"cell": {"a": 4.75, "b": 7.469, "c": 7.633, "alpha": 106.83, "beta": 102.17, "gamma": 90.23}, "sites": [["Ba", "2i", 0.1691, 0.3368, 0.2783], ["As", "2i", 0.3543, 0.1872, 0.7902], ["F", "2i", 0.0882, 0.0642, 0.846], ["F", "2i", 0.1305, 0.1816, 0.5783], ["F", "2i", 0.212, 0.3956, 0.9007], ["F", "2i", 0.2851, 0.5809, 0.5994], ["F", "2i", 0.3776, 0.6884, 0.2565], ["F", "2i", 0.4258, 0.7995, 0.9905], ["F", "2i", 0.4899, 0.977, 0.6895]], "relaxed_in": "r²SCAN", "starting_structure": "a guess, made by putting other elements into another crystal's structure, and relaxing or resizing it with learned potentials"}, "ground_state": {"method": "r²SCAN", "program": "our DFT code", "energy_above_hull_meV_per_atom": 0, "magnetic_order": "none"}, "run_times": {"this_property": ["Our DFT code, r²SCAN single point with Bader charges (18 atoms, 144 k-points): 14 s on 16 vCPUs (AMD EPYC)."]}}